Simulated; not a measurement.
{"series": "Adsorption of F on metals with adsorbed O", "what_changes": "the metal, with its usual cover of O", "about": "These values are gathered from the members' own records, and the series may have further members that aren't given here. A pair of members is compared in the methods that have both. The methods disagree on it if two put it in opposite orders, each by more than any stated margin, and it's otherwise too close to tell if one is within that margin. Signs are counted likewise. A percentage is null where the mean size is within the margin. Agreement between methods doesn't show that they're right.", "quantities": [{"quantity": "adsorption energy, in eV", "methods_and_checks": ["Plane-wave PAW DFT, with one adsorbate in a periodic slab's cell. A learned potential proposed the poses, r²SCAN+rVV10 relaxed the best, and the other functionals took its lowest structure, which they relaxed again on metals and left as it was elsewhere, so another form may be lower in them. Each value is for the lowest structure found in which the adsorbate stays whole, counted from the clean slab and the free adsorbate, and is negative for binding. A member that reacted in every start, or in effect in its lowest structure, is missing. Reactions weren't searched for and no barrier was calculated, so a member with no remark on a lower product may be only metastable too. Members can also differ in their cell, as each one's coverage shows, and unlike surfaces in their slab's thickness and in how fully they're ended."], "members": [{"member": "Mo(110), with half a layer of O in threefold hollows (2×1)", "note": "0.9 per nm²; F bonded to the surface's Mo at 2.10 Å; its class is unchecked against measurements", "r²SCAN+rVV10": -4.9, "rev-vdW-DF2": -4.92, "vdW-DF2": -4.62, "RPBE": -4.37}, {"member": "Ru(0001), with a quarter layer of O in hcp hollows (2×2)", "note": "1.0 per nm²; F bonded to the surface's Ru at 1.92 Å; its class is unchecked against measurements", "r²SCAN+rVV10": -4.08, "rev-vdW-DF2": -4.21, "vdW-DF2": -3.96, "RPBE": -3.73}, {"member": "W(110), with half a layer of O in threefold hollows (2×1)", "note": "0.9 per nm²; F bonded to the surface's W at 2.08 Å; its class is unchecked against measurements", "r²SCAN+rVV10": -4.88, "rev-vdW-DF2": -4.92, "vdW-DF2": -4.6, "RPBE": -4.39}, {"member": "Ir(111), with a quarter layer of O in fcc hollows (2×2)", "note": "1.0 per nm²; F bonded to the surface's Ir at 1.94 Å; its class is unchecked against measurements", "r²SCAN+rVV10": -3.64, "rev-vdW-DF2": -3.76, "vdW-DF2": -3.51, "RPBE": -3.29}, {"member": "Pt(111), with a quarter layer of O in fcc hollows (2×2)", "note": "0.9 per nm²; F bonded to the surface's Pt at 1.96 Å; its class is unchecked against measurements; its own record has a doubt", "r²SCAN+rVV10": -3.01, "rev-vdW-DF2": -3.15, "vdW-DF2": -2.9, "RPBE": -2.7}], "agreement": {"margin": 0.05, "all methods": {"on_each_member's_sign": {"agree": 5, "disagree": 0}, "on_each_pair's_order": {"agree": 9, "disagree": 0, "too_close_to_tell": 1}}, "rev-vdW-DF2 against r²SCAN+rVV10": {"on_each_member's_sign": {"agree": 5, "disagree": 0}, "on_each_pair's_order": {"agree": 9, "disagree": 0, "too_close_to_tell": 1}, "mean_difference": -0.09, "mean_absolute_difference_as_percent_of_the_mean_size": 2.2, "mean_absolute_difference_in_changes_between_members_as_percent_of_their_mean_size": 6.6}, "vdW-DF2 against r²SCAN+rVV10": {"on_each_member's_sign": {"agree": 5, "disagree": 0}, "on_each_pair's_order": {"agree": 9, "disagree": 0, "too_close_to_tell": 1}, "mean_difference": 0.184, "mean_absolute_difference_as_percent_of_the_mean_size": 4.5, "mean_absolute_difference_in_changes_between_members_as_percent_of_their_mean_size": 10.0}, "RPBE against r²SCAN+rVV10": {"on_each_member's_sign": {"agree": 5, "disagree": 0}, "on_each_pair's_order": {"agree": 9, "disagree": 0, "too_close_to_tell": 1}, "mean_difference": 0.406, "mean_absolute_difference_as_percent_of_the_mean_size": 9.9, "mean_absolute_difference_in_changes_between_members_as_percent_of_their_mean_size": 11.6}}}]}